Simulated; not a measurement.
{"material": "Fm-3m MgSe(100) on Fm-3m HgF₂(100)", "family": "junctions of semiconductors and insulators", "design": {"substrate": "HgF2", "film": "MgSe", "fit": 1}, "method": "One abrupt interface between two stoichiometric slabs in vacuum, at 0 K, with the film strained to the substrate. Indices are on the axes of each space group's standard setting. Each crystal was relaxed beforehand in r²SCAN+rVV10 in VASP. The learned potential PET-MAD ranked its faces and endings, and with D3 chose the arrangement, and but for magnetic metals and some other magnets set the film's thinning and inner displacements and each slab's far face, which DFT holds as they are. r²SCAN+rVV10 in our DFT code (PAW, 480 eV, dipole correction) relaxed up to 6 Å on each side of the interface, and the same atoms of each slab alone, for up to three pairs of endings. The values are those of the pair with the highest work of separation less the cost of its two cuts, which is the potential's less what the bare slabs gain in DFT. Band edges are those of the unstrained bulk crystals in HSE06, plus any spin–orbit shift from r²SCAN in VASP, lined up by the atoms' potentials in each slab's middle, and followed to the interface along any field there.", "check_against_measurements": {"summary": "The valence offsets were compared with published measurements on 103 pairs, whatever face was measured, and the conduction offsets on 40, many of them derived from measured gaps. They were 0.91 and 0.93 eV off (root mean square). Half of the valence offsets were within 0.38 eV, but 19 missed by over 1 eV, and the worst by 3.9 eV. Sorted afterwards, those with a face that is said to be made neutral by a partly filled plane, or with a warning of a field, did no better than predicting no change, and those with a gap of over 6 eV were about 1.2 eV off. The work and the dipole are unchecked. About a fifth of the library was added after this comparison: most of its magnets, ordered alloys and semimetals, every crystal of over 24 atoms, and those with Pr, Nd or a noble gas.", "properties": {"valence offset": {"bar": "missed, with a mean error in a change of 0.92 eV, against a bar of 0.35 and 1.76 for predicting no change", "least_change_taken_as_resolved": "0.95 eV"}, "conduction offset": {"bar": "missed, with a mean error in a change of 0.70 eV, against a bar of 0.35 and 1.42 for predicting no change", "least_change_taken_as_resolved": "0.95 eV"}}}, "known_limit": "Our DFT code often warns that a k-mesh, which is shifted off Γ, lacks the crystal's symmetry. For 107 bulk crystals with that warning, the HSE06 gaps were within 0.1 eV of VASP's. Its effect on the slabs is untested.", "warnings": ["Nothing tests how far the two crystals would react in time, or whether this interface could be grown. Other faces, endings or oxygen contents can give very different values."], "caution": "Some of these results are doubtful; see the notes after them.", "substrate": {"formula": "HgF2", "space_group": "Fm-3m", "lattice_lengths_A": [5.54, 5.54, 5.54], "face": "(100)", "cells_in_the_ending": 1, "outer_planes_before_relaxing": "F, Hg at 1.4 Å, F₂ at 2.8 Å (the cut goes through a plane of F₂, and leaves it partly filled, with F)", "on_the_relaxed_bare_face": "each element's outermost atom lies at a depth of 0.0 Å for F and 1.1 Å for Hg", "hse06_gap_eV": 2.48, "r2scan_rvv10_gap_without_spin_orbit_coupling_eV": 1.44, "spin_orbit_coupling_included": true, "bare_ionisation_energy_eV": 9.62, "bare_electron_affinity_eV": 7.14}, "film": {"formula": "MgSe", "space_group": "Fm-3m", "lattice_lengths_A": [5.451, 5.451, 5.451], "face": "(100)", "cells_in_the_ending": 1, "outer_planes_before_relaxing": "MgSe, MgSe at 2.7 Å", "on_the_relaxed_bare_face": "each element's outermost atom lies at a depth of 0.0 Å for Se and 0.2 Å for Mg", "note": "The lattice lengths are the unstrained crystal's, and the bare levels the strained film's.", "hse06_gap_eV": 2.54, "r2scan_rvv10_gap_without_spin_orbit_coupling_eV": 2.47, "spin_orbit_coupling_included": true, "bare_ionisation_energy_eV": 5.5, "bare_electron_affinity_eV": 2.96}, "fit": "1 cell of MgSe(100) on 1 of HgF₂(100), with [01-1] along [011], in 15.3 Å² and 38 atoms; the film is strained by +1.6% and +1.6% in the plane and −0.7% along its normal", "values": {"valence_offset_eV": 1.25, "conduction_offset_eV": 1.3, "work_of_separation_J_per_m2": 2.24, "shortest_distance_across_A": 1.84, "interface_dipole_eV": -2.87, "alignment": "staggered (type II), with the lower conduction edge in HgF₂ and the higher valence edge in MgSe"}, "standard_errors": {}, "definitions": {"valence_offset_eV": "The film's valence edge less the substrate's.", "conduction_offset_eV": "The film's conduction edge less the substrate's.", "work_of_separation_J_per_m2": "The energy to part the interface into two relaxed slabs, with the film still strained.", "shortest_distance_across_A": "The shortest distance between an atom of the substrate and one of the film.", "interface_dipole_eV": "How far joining raises the film's levels against the substrate's, from where a common vacuum level puts them."}, "search": ["the learned potential PET-MAD, with D3's dispersion, relaxed 32 placings, and has a work of separation of 2.19 J/m² for this one", "HgF₂ ends, before relaxing and in one cell of its face, in F, Hg at 1.4 Å, F₂ at 2.8 Å (the cut goes through a plane of F₂, and leaves it partly filled, with F)", "MgSe ends, before relaxing and in one cell of its face, in MgSe, MgSe at 2.7 Å"], "other_endings": [], "bonding": "shortest distance across 1.84 Å (Mg–F, the film's atom first); contacts within 1.17 times their covalent radii and 0.7 Å of both atoms' shortest: Mg–F 6.5 per nm² at 1.84 Å, Se–Hg 6.5 per nm² at 2.58 Å", "structure": {"cell_A": [[3.917, 0.0, 0.0], [0.0, 3.917, 0.0], [0.0, 0.0, 53.76]], "symbols": "F Hg F F Hg F F Hg F F Hg F F Hg F F Hg F F Hg F F Hg F Mg Se Mg Se Mg Se Mg Se Mg Se Mg Se Mg Se", "substrate_atoms": 24, "positions_from_the_learned_potential_A": [[1.94, 0.51, 7.17], [1.95, 2.24, 8.29], [3.91, 1.93, 9.72], [1.95, 3.82, 9.77], [3.92, 3.91, 11.12], [1.96, -0.0, 12.5], [-0.0, 1.96, 12.5], [1.96, 1.96, 13.89], [0.0, 1.96, 15.27], [1.96, -0.0, 15.27], [0.0, 0.0, 16.66], [1.96, -0.0, 18.04], [-0.0, 1.96, 18.04], [1.96, 1.96, 19.43], [-0.0, 1.96, 20.81], [1.96, -0.0, 20.81], [0.0, 0.0, 22.2], [1.96, 0.0, 23.59], [0.0, 1.96, 23.59], [1.97, 1.96, 24.96], [0.03, 1.96, 26.34], [1.99, 0.01, 26.34], [0.03, 0.01, 27.67], [1.98, 1.97, 28.39], [1.99, 1.98, 46.39], [0.03, 0.01, 46.59], [0.03, 0.02, 43.88], [1.99, 1.98, 43.78], [1.99, 1.98, 41.11], [0.03, 0.02, 41.11], [0.03, 0.02, 38.4], [1.99, 1.98, 38.4], [1.99, 1.98, 35.7], [0.03, 0.02, 35.7], [0.03, 0.02, 33.01], [1.98, 1.98, 33.01], [1.98, 1.97, 30.22], [0.02, 0.01, 30.27]], "relaxed_positions_A": [[1.94, 0.51, 7.17], [1.95, 2.24, 8.29], [3.91, 1.93, 9.72], [1.95, 3.82, 9.77], [3.92, 3.91, 11.12], [1.96, 0.0, 12.5], [0.0, 1.96, 12.5], [1.96, 1.96, 13.89], [0.0, 1.96, 15.27], [1.96, 0.0, 15.27], [0.0, 0.0, 16.66], [1.96, 0.0, 18.04], [0.0, 1.96, 18.04], [1.96, 1.96, 19.43], [0.0, 1.96, 20.81], [1.96, 0.0, 20.81], [0.0, 0.0, 22.2], [1.96, 0.0, 23.57], [0.0, 1.96, 23.57], [1.96, 1.96, 24.95], [0.01, 1.96, 26.31], [1.97, 0.01, 26.31], [0.01, 0.01, 27.66], [1.98, 1.97, 28.36], [1.98, 1.97, 46.37], [0.02, 0.01, 46.58], [0.02, 0.02, 43.86], [1.98, 1.97, 43.76], [1.98, 1.97, 41.09], [0.02, 0.01, 41.09], [0.02, 0.01, 38.39], [1.98, 1.97, 38.39], [1.98, 1.97, 35.68], [0.02, 0.01, 35.68], [0.02, 0.01, 32.99], [1.98, 1.97, 32.96], [1.98, 1.97, 30.2], [0.02, 0.01, 30.24]], "largest_force_eV_per_A": 0.051}, "notes_on_the_results": {"warnings": ["HgF₂'s bare levels, and so the dipole, are those of its partly filled plane, and may be far from a real surface's. So may the line-up, where the crystals hardly bond.", "The joined cell has rearranged, moving an atom of F in HgF₂ by 2.1 Å, and another search could end elsewhere.", "Alone, the slab of HgF₂ has rearranged, moving an atom of F by 2.4 Å. Its bare levels are that slab's, and the work is measured against it."]}, "run_times": ["structure search with the learned potential PET-MAD and D3 (38 atoms): 163 s on 16 vCPUs (AMD EPYC).", "r²SCAN+rVV10 potentials and edges of a bulk crystal in our DFT code, 2 runs (2 to 3 atoms): 5 s each on 16 vCPUs (AMD EPYC).", "HSE06 band edges of a bulk crystal in our DFT code, 2 runs (2 to 3 atoms): 6 to 7 s each on 16 vCPUs (AMD EPYC).", "r²SCAN+rVV10 relaxation of a slab in our DFT code, 3 runs (14 to 38 atoms): 28 to 72 s each on 16 vCPUs (AMD EPYC).", "r²SCAN+rVV10 single point of a slab in our DFT code, 3 runs (14 to 38 atoms): 10 to 33 s each on 16 vCPUs (AMD EPYC)."]}